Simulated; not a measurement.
{"material": "Pm-3m Ti₃InN(100) on P6₃/mmc AgAlO₂(10-10)", "family": "metals on semiconductors and insulators", "design": {"substrate": "AgAlO2", "film": "Ti3InN", "fit": 1}, "method": "One abrupt interface between two stoichiometric slabs in vacuum, at 0 K, with the film strained to the substrate. Indices are on the axes of each space group's standard setting. Each crystal was relaxed beforehand in r²SCAN+rVV10 in VASP. The learned potential PET-MAD ranked its faces and endings, and with D3 chose the arrangement, and but for magnetic metals and some other magnets set the film's thinning and inner displacements and each slab's far face, which DFT holds as they are. r²SCAN+rVV10 in our DFT code (PAW, 480 eV, dipole correction) relaxed up to 6 Å on each side of the interface, and the same atoms of each slab alone, for up to three pairs of endings. The values are those of the pair with the highest work of separation less the cost of its two cuts, which is the potential's less what the bare slabs gain in DFT. Band edges are those of the unstrained bulk crystals in HSE06, plus any spin–orbit shift from r²SCAN in VASP, lined up by the atoms' potentials in each slab's middle, and followed to the interface along any field there.", "check_against_measurements": {"summary": "The barriers were compared with published measurements on 249 pairs, whatever face was measured and with a pair's two barriers related by its measured gap, and were 0.45 eV off for electrons and 0.53 for holes (root mean square), with the largest misses on wide gaps. Their differences between two substrates under one metal beat predicting none, though for electrons only narrowly without the gaps of over 5 eV, but those between two metals on one substrate didn't: they were 0.44 eV off against 0.38, though 70% of those measured at 0.2 eV or more had the right sign. The works were compared with those of 62 pairs, mostly from liquid drops on ceramics or glass and then raised by 28% (the median by which the solid metals' calculated surface energies exceed their liquids' measured surface tensions), and were 0.76 J/m² too high on average, most of all on nitrides, SiC and diamond, and their differences were worse than predicting none (1.04 against 0.54 J/m²). The dipole is unchecked. Where two metals' barriers were calculated to differ by 0.65 eV or more, the measured difference was typically a third of that, so a ranking of metals is the calculation's, and may not hold in real contacts. The 25 electron barriers that were calculated at 0.6 eV or less, with 1.5 eV or more for holes, were 0.5 eV too low on average. About a fifth of the library was added after this comparison: most of its magnets, ordered alloys and semimetals, every crystal of over 24 atoms, and those with Pr, Nd or a noble gas. Eleven electron barriers with those metals, seven of them Cr's, were then 0.77 eV off, or 0.43 without Cr on BN, which was 2.2 eV too low. Three more were stopped unfinished.", "properties": {"electron barrier": {"bar": "missed, with an error in a change of substrate of 0.63 eV, against a bar of 0.40 and 1.31 for predicting no change", "least_change_taken_as_resolved": "0.65 eV"}, "hole barrier": {"bar": "missed, with an error in a change of substrate of 0.80 eV, against a bar of 0.40 and 1.71 for predicting no change", "least_change_taken_as_resolved": "0.8 eV"}}, "failed": {"a barrier's change between two metals on one substrate": "an error of 0.44 eV, against a bar of 0.40 and 0.38 for predicting no change", "work of separation": "an error in a change of 1.04 J/m², against a bar of 0.45 and 0.54 for predicting no change"}}, "known_limit": "Against measurements of liquid metals on crystals with a gap, this method's works of separation did worse than predicting no change. They are those of ideal, clean faces, and can be many times the measured ones, above all on diamond, SiC and nitrides.", "warnings": ["Nothing tests how far the two crystals would react in time, or whether this interface could be grown. Other faces, endings or oxygen contents can give very different values."], "caution": "Some of these results are doubtful; see the notes after them.", "substrate": {"formula": "AgAlO2", "space_group": "P6_3/mmc", "lattice_lengths_A": [2.869, 2.869, 12.224], "face": "(10-10)", "cells_in_the_ending": 1, "outer_planes_before_relaxing": "AgO₂, Al₂ at 0.8 Å, AgO₂ at 1.7 Å, AgO₂ at 2.5 Å", "on_the_relaxed_bare_face": "each element's outermost atom lies at a depth of 0.0 Å for Ag, 0.2 Å for O and 1.0 Å for Al", "hse06_gap_eV": 2.88, "r2scan_rvv10_gap_without_spin_orbit_coupling_eV": 1.92, "spin_orbit_coupling_included": true, "bare_ionisation_energy_eV": 6.54, "bare_electron_affinity_eV": 3.66}, "film": {"formula": "Ti3InN", "space_group": "Pm-3m", "lattice_lengths_A": [4.179, 4.179, 4.179], "face": "(100)", "cells_in_the_ending": 1, "outer_planes_before_relaxing": "Ti₂N, TiIn at 2.1 Å", "on_the_relaxed_bare_face": "each element's outermost atom lies at a depth of 0.0 Å for N, 0.3 Å for Ti and 2.2 Å for In", "note": "The lattice lengths are the unstrained crystal's, and the bare levels the strained film's.", "bare_work_function_eV": 3.67}, "fit": "4 cells of Ti₃InN(100) on 2 of AgAlO₂(10-10), with [011] along [1-210], in 70.1 Å² and 188 atoms; the film is strained by +3.4% and −2.9% in the plane and −0.1% along its normal", "values": {"electron_barrier_eV": 0.65, "hole_barrier_eV": 2.22, "work_of_separation_J_per_m2": 2.22, "shortest_distance_across_A": 2.06, "interface_dipole_eV": -0.64}, "standard_errors": {}, "definitions": {"electron_barrier_eV": "The substrate's conduction edge less the Fermi level.", "hole_barrier_eV": "The Fermi level less the substrate's valence edge.", "work_of_separation_J_per_m2": "The energy to part the interface into two relaxed slabs, with the film still strained.", "shortest_distance_across_A": "The shortest distance between an atom of the substrate and one of the film.", "interface_dipole_eV": "How far joining raises the film's levels against the substrate's, from where a common vacuum level puts them."}, "search": ["the learned potential PET-MAD, with D3's dispersion, relaxed 32 placings of 2 pairs of endings, and has a work of separation of 2.61 J/m² for this one", "AgAlO₂ ends, before relaxing and in one cell of its face, in AgO₂, Al₂ at 0.8 Å, AgO₂ at 1.7 Å, AgO₂ at 2.5 Å", "Ti₃InN ends, before relaxing and in one cell of its face, in Ti₂N, TiIn at 2.1 Å"], "other_endings": ["in the same DFT with Ti₃InN ending in TiIn, Ti₂N at 2.1 Å, which ranks 0.12 J/m² behind: electron barrier 0.86 eV, hole barrier 2.01 eV, dipole −0.20 eV and work of separation 2.04 J/m², with a bare work function of 4.32 eV for Ti₃InN and Ti–O nearest across (its joined cell's furthest atom, of Ag, moved 1.42 Å; less sure, for a rearranged joined cell and the start of a reaction or of mixing)"], "bonding": "shortest distance across 2.06 Å (Ti–O, the film's atom first); contacts within 1.17 times their covalent radii and 0.7 Å of both atoms' shortest: Ti–O 11.4 per nm² at 2.06–2.20 Å, N–Ag 1.4 per nm² at 2.35 Å, Ti–Ag 8.6 per nm² at 2.75 Å", "structure": {"cell_A": [[5.738, 0.0, 0.0], [0.0, 12.224, 0.0], [0.0, 0.0, 46.08]], "symbols": "Ag O O Al Al Ag O O Ag O O Al Al Ag O O Ag O O Al Al Ag O O Ag O O Al Al Ag O O Ag O O Al Al Ag O O Ag O O Al Al Ag O O Ag O O Al Al Ag O O Ag O O Al Al Ag O O Ag O O Al Al Ag O O Ag O O Al Al Ag O O Ag O O Al Al Ag O O Ag O O Al Al Ag O O Ag O O Al Al Ag O O Ag O O Al Al Ag O O Ag O O Al Al Ag O O Ag O O Al Al Ag O O Ti In Ti Ti N Ti In Ti Ti N Ti In Ti Ti N Ti In Ti Ti N Ti In Ti Ti N Ti In Ti Ti N Ti In Ti Ti N Ti In Ti Ti N Ti In Ti Ti N Ti In Ti Ti N Ti In Ti Ti N Ti In Ti Ti N", "substrate_atoms": 128, "positions_from_the_learned_potential_A": [[0.0, 3.05, 7.13], [5.74, 0.95, 7.31], [5.74, 5.16, 7.31], [1.43, 0.21, 8.14], [1.43, 5.9, 8.14], [2.87, 9.17, 8.85], [2.87, 11.29, 8.85], [2.87, 7.04, 8.85], [1.43, 3.05, 9.72], [1.43, 0.96, 9.83], [1.43, 5.15, 9.83], [5.74, 12.2, 10.6], [5.74, 6.13, 10.6], [1.44, 9.17, 11.38], [1.43, 11.25, 11.41], [1.43, 7.08, 11.41], [0.0, 3.06, 12.23], [0.0, 0.94, 12.25], [5.74, 5.17, 12.25], [1.43, 0.0, 13.07], [1.43, 6.11, 13.07], [2.87, 9.17, 13.9], [2.87, 11.27, 13.9], [2.87, 7.07, 13.9], [1.43, 3.06, 14.73], [1.43, 0.95, 14.73], [1.43, 5.16, 14.73], [0.0, 0.0, 15.56], [0.0, 6.11, 15.56], [1.43, 9.17, 16.39], [1.43, 11.27, 16.39], [1.43, 7.07, 16.39], [0.0, 3.06, 17.22], [0.0, 0.95, 17.22], [0.0, 5.16, 17.22], [1.43, 0.0, 18.04], [1.43, 6.11, 18.04], [2.87, 9.17, 18.87], [2.87, 11.27, 18.87], [2.87, 7.07, 18.87], [1.43, 3.06, 19.7], [1.43, 0.95, 19.7], [1.43, 5.16, 19.7], [0.0, 0.0, 20.53], [0.0, 6.11, 20.53], [1.43, 9.17, 21.33], [1.44, 11.26, 21.39], [1.44, 7.08, 21.39], [0.0, 3.06, 22.28], [0.0, 0.95, 22.16], [0.0, 5.16, 22.16], [1.44, 0.06, 22.99], [1.44, 6.05, 22.99], [2.82, 9.17, 23.81], [2.88, 11.33, 23.97], [2.88, 7.0, 23.97], [1.37, 3.05, 25.91], [1.45, 1.14, 24.54], [1.45, 4.97, 24.54], [0.02, 0.29, 25.37], [0.02, 5.81, 25.37], [0.14, 9.17, 26.24], [1.41, 12.11, 26.63], [1.41, 6.21, 26.63], [2.87, 3.05, 7.13], [2.87, 0.95, 7.31], [2.87, 5.16, 7.31], [4.3, 0.21, 8.14], [4.3, 5.9, 8.14], [0.0, 9.17, 8.85], [5.74, 11.29, 8.85], [5.74, 7.04, 8.85], [4.3, 3.05, 9.72], [4.3, 0.96, 9.83], [4.3, 5.15, 9.83], [2.87, 12.2, 10.6], [2.87, 6.13, 10.6], [4.3, 9.17, 11.38], [4.3, 11.25, 11.41], [4.3, 7.08, 11.41], [2.87, 3.06, 12.23], [2.87, 0.94, 12.25], [2.87, 5.17, 12.25], [4.3, 0.0, 13.07], [4.3, 6.11, 13.07], [5.74, 9.17, 13.9], [5.74, 11.27, 13.9], [5.74, 7.07, 13.9], [4.3, 3.06, 14.73], [4.3, 0.95, 14.73], [4.3, 5.16, 14.73], [2.87, 0.0, 15.56], [2.87, 6.11, 15.56], [4.3, 9.17, 16.39], [4.3, 11.27, 16.39], [4.3, 7.07, 16.39], [2.87, 3.06, 17.22], [2.87, 0.95, 17.22], [2.87, 5.16, 17.22], [4.3, 0.0, 18.04], [4.3, 6.11, 18.04], [5.74, 9.17, 18.87], [5.74, 11.27, 18.87], [5.74, 7.07, 18.87], [4.3, 3.06, 19.7], [4.3, 0.95, 19.7], [4.3, 5.16, 19.7], [2.87, 0.0, 20.53], [2.87, 6.11, 20.53], [4.28, 9.17, 21.32], [4.3, 11.26, 21.39], [4.3, 7.08, 21.39], [2.87, 3.06, 22.27], [2.87, 0.94, 22.17], [2.87, 5.17, 22.17], [4.31, 0.06, 22.99], [4.31, 6.05, 23.0], [5.69, 9.17, 23.7], [0.0, 11.35, 23.93], [0.0, 6.98, 23.93], [4.14, 3.05, 25.94], [4.31, 1.14, 24.55], [4.31, 4.96, 24.55], [2.89, 0.31, 25.41], [2.88, 5.8, 25.41], [2.97, 9.16, 26.45], [4.42, 12.11, 26.64], [4.42, 6.21, 26.64], [2.93, 6.08, 38.78], [0.06, 6.08, 38.95], [1.49, 4.55, 36.84], [1.49, 7.61, 36.84], [2.92, 6.08, 36.73], [2.93, 6.08, 34.7], [0.06, 6.08, 34.71], [1.49, 4.55, 32.63], [1.49, 7.62, 32.63], [2.92, 6.08, 32.66], [2.93, 6.07, 30.61], [0.06, 6.09, 30.48], [1.48, 4.61, 28.15], [1.5, 7.53, 28.2], [2.93, 6.06, 28.68], [2.93, 12.19, 38.78], [0.06, 12.2, 38.95], [1.49, 10.66, 36.84], [1.49, 1.5, 36.84], [2.92, 12.19, 36.73], [2.93, 12.2, 34.7], [0.06, 12.2, 34.71], [1.49, 10.67, 32.63], [1.49, 1.51, 32.63], [2.92, 12.2, 32.66], [2.93, 12.22, 30.61], [0.06, 12.21, 30.48], [1.5, 10.78, 28.19], [1.49, 1.47, 28.15], [2.93, 0.01, 28.68], [0.06, 9.14, 38.78], [2.93, 9.14, 38.95], [4.36, 7.61, 36.84], [4.36, 10.67, 36.84], [0.05, 9.14, 36.73], [0.06, 9.14, 34.7], [2.92, 9.14, 34.71], [4.36, 7.61, 32.63], [4.36, 10.67, 32.63], [0.05, 9.14, 32.62], [0.06, 9.15, 30.55], [2.93, 9.15, 30.5], [4.36, 7.53, 28.2], [4.37, 10.77, 28.19], [0.05, 9.13, 28.59], [0.06, 3.03, 38.78], [2.93, 3.03, 38.95], [4.36, 1.5, 36.84], [4.36, 4.56, 36.84], [0.05, 3.03, 36.73], [0.06, 3.03, 34.7], [2.92, 3.03, 34.71], [4.36, 1.51, 32.63], [4.36, 4.55, 32.63], [0.05, 3.03, 32.6], [0.06, 3.03, 30.51], [2.92, 3.04, 30.47], [4.37, 1.46, 28.16], [4.36, 4.61, 28.16], [0.04, 3.04, 28.56]], "relaxed_positions_A": [[0.0, 3.05, 7.13], [5.74, 0.95, 7.31], [5.74, 5.16, 7.31], [1.43, 0.21, 8.14], [1.43, 5.9, 8.14], [2.87, 9.17, 8.85], [2.87, 11.29, 8.85], [2.87, 7.04, 8.85], [1.43, 3.05, 9.72], [1.43, 0.96, 9.83], [1.43, 5.15, 9.83], [5.74, 12.2, 10.6], [5.74, 6.13, 10.6], [1.44, 9.17, 11.38], [1.43, 11.25, 11.41], [1.43, 7.08, 11.41], [0.0, 3.06, 12.23], [0.0, 0.94, 12.25], [5.74, 5.17, 12.25], [1.43, 0.0, 13.07], [1.43, 6.11, 13.07], [2.87, 9.17, 13.9], [2.87, 11.27, 13.9], [2.87, 7.07, 13.9], [1.43, 3.06, 14.73], [1.43, 0.95, 14.73], [1.43, 5.16, 14.73], [0.0, 0.0, 15.56], [0.0, 6.11, 15.56], [1.43, 9.17, 16.39], [1.43, 11.27, 16.39], [1.43, 7.07, 16.39], [0.0, 3.06, 17.22], [0.0, 0.95, 17.22], [0.0, 5.16, 17.22], [1.43, 0.0, 18.04], [1.43, 6.11, 18.04], [2.87, 9.17, 18.87], [2.87, 11.27, 18.87], [2.87, 7.07, 18.87], [1.43, 3.06, 19.7], [1.43, 0.95, 19.7], [1.43, 5.16, 19.7], [0.0, 0.0, 20.53], [0.0, 6.11, 20.53], [1.44, 9.17, 21.34], [1.44, 11.26, 21.38], [1.44, 7.08, 21.38], [0.0, 3.05, 22.28], [0.0, 0.96, 22.15], [0.0, 5.15, 22.15], [1.44, 0.06, 23.0], [1.44, 6.05, 23.0], [2.82, 9.16, 23.85], [2.88, 11.35, 23.95], [2.88, 6.98, 23.96], [1.46, 3.05, 25.88], [1.45, 1.14, 24.55], [1.45, 4.96, 24.55], [0.02, 0.29, 25.37], [0.01, 5.8, 25.37], [0.1, 9.16, 26.26], [1.4, 12.11, 26.63], [1.4, 6.21, 26.63], [2.87, 3.05, 7.13], [2.87, 0.95, 7.31], [2.87, 5.16, 7.31], [4.3, 0.21, 8.14], [4.3, 5.9, 8.14], [0.0, 9.17, 8.85], [5.74, 11.29, 8.85], [5.74, 7.04, 8.85], [4.3, 3.05, 9.72], [4.3, 0.96, 9.83], [4.3, 5.15, 9.83], [2.87, 12.2, 10.6], [2.87, 6.13, 10.6], [4.3, 9.17, 11.38], [4.3, 11.25, 11.41], [4.3, 7.08, 11.41], [2.87, 3.06, 12.23], [2.87, 0.94, 12.25], [2.87, 5.17, 12.25], [4.3, 0.0, 13.07], [4.3, 6.11, 13.07], [5.74, 9.17, 13.9], [5.74, 11.27, 13.9], [5.74, 7.07, 13.9], [4.3, 3.06, 14.73], [4.3, 0.95, 14.73], [4.3, 5.16, 14.73], [2.87, 0.0, 15.56], [2.87, 6.11, 15.56], [4.3, 9.17, 16.39], [4.3, 11.27, 16.39], [4.3, 7.07, 16.39], [2.87, 3.06, 17.22], [2.87, 0.95, 17.22], [2.87, 5.16, 17.22], [4.3, 0.0, 18.04], [4.3, 6.11, 18.04], [5.74, 9.17, 18.87], [5.74, 11.27, 18.87], [5.74, 7.07, 18.87], [4.3, 3.06, 19.7], [4.3, 0.95, 19.7], [4.3, 5.16, 19.7], [2.87, 0.0, 20.53], [2.87, 6.11, 20.53], [4.28, 9.17, 21.34], [4.3, 11.26, 21.38], [4.3, 7.08, 21.38], [2.87, 3.05, 22.3], [2.87, 0.95, 22.16], [2.87, 5.16, 22.16], [4.31, 0.06, 23.0], [4.31, 6.05, 23.0], [5.69, 9.16, 23.7], [0.01, 11.37, 23.92], [0.01, 6.96, 23.92], [4.27, 3.05, 25.89], [4.3, 1.14, 24.55], [4.3, 4.96, 24.55], [2.88, 0.29, 25.4], [2.88, 5.8, 25.4], [2.95, 9.15, 26.48], [4.4, 12.11, 26.63], [4.4, 6.21, 26.63], [2.92, 6.09, 38.77], [0.05, 6.09, 38.95], [1.48, 4.56, 36.83], [1.48, 7.62, 36.83], [2.91, 6.09, 36.72], [2.92, 6.09, 34.69], [0.05, 6.09, 34.7], [1.48, 4.56, 32.59], [1.48, 7.62, 32.59], [2.92, 6.09, 32.66], [2.91, 6.08, 30.6], [0.04, 6.08, 30.44], [1.44, 4.61, 28.14], [1.48, 7.54, 28.2], [2.91, 6.06, 28.68], [2.92, 12.2, 38.77], [0.05, 12.2, 38.95], [1.48, 10.67, 36.83], [1.48, 1.51, 36.83], [2.91, 12.2, 36.72], [2.92, 12.2, 34.69], [0.05, 12.2, 34.7], [1.48, 10.68, 32.59], [1.48, 1.51, 32.59], [2.92, 12.21, 32.66], [2.92, 12.22, 30.6], [0.05, 12.22, 30.44], [1.48, 10.77, 28.2], [1.45, 1.47, 28.14], [2.91, 0.02, 28.68], [0.05, 9.15, 38.77], [2.92, 9.15, 38.95], [4.35, 7.61, 36.83], [4.35, 10.68, 36.83], [0.04, 9.14, 36.72], [0.05, 9.15, 34.69], [2.92, 9.15, 34.7], [4.35, 7.62, 32.59], [4.35, 10.68, 32.59], [0.05, 9.15, 32.64], [0.05, 9.15, 30.58], [2.92, 9.15, 30.44], [4.37, 7.54, 28.2], [4.37, 10.77, 28.2], [0.05, 9.15, 28.61], [0.05, 3.03, 38.77], [2.92, 3.04, 38.95], [4.35, 1.5, 36.83], [4.35, 4.56, 36.83], [0.04, 3.03, 36.72], [0.05, 3.04, 34.69], [2.92, 3.04, 34.7], [4.35, 1.51, 32.59], [4.35, 4.56, 32.59], [0.05, 3.04, 32.63], [0.04, 3.04, 30.55], [2.91, 3.04, 30.42], [4.36, 1.47, 28.15], [4.35, 4.61, 28.15], [0.04, 3.04, 28.58]], "largest_force_eV_per_A": 0.066}, "notes_on_the_results": {"warnings": ["The joined cell has rearranged, moving an atom of Ag in AgAlO₂ by 1.4 Å, and another search could end elsewhere.", "The crystals have begun to react or mix, and the values include that. These atoms have lost at least half of their shortest bonds to their own crystal, and are bonded to the other: 1 Ag of AgAlO₂ (from O to N) and 1 Ag of AgAlO₂ (from O to Ti)."]}, "run_times": ["structure search with the learned potential PET-MAD and D3 (188 atoms): 545 s on 16 vCPUs (AMD EPYC).", "r²SCAN+rVV10 potentials and edges of a bulk crystal in our DFT code (8 atoms): 3 s on 16 vCPUs (AMD EPYC).", "HSE06 band edges of a bulk crystal in our DFT code (8 atoms): 8 s on 16 vCPUs (AMD EPYC).", "r²SCAN+rVV10 relaxation of a slab in our DFT code, 5 runs (60 to 188 atoms): 87 to 872 s each on 16 vCPUs (Intel Xeon).", "r²SCAN+rVV10 single point of a slab in our DFT code, 2 runs (188 atoms): 312 to 436 s each on 60 vCPUs (Intel Xeon).", "r²SCAN+rVV10 single point of a slab in our DFT code, 3 runs (60 to 128 atoms): 46 to 333 s each on 16 vCPUs (Intel Xeon)."]}